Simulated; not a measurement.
{"formula": "Sr3ReH7", "space_group": "P6_3/mmc", "property": "effective masses", "method": {"name": "r²SCAN without spin–orbit coupling or phonons, as the bare bands' conductivity masses, averaged over each edge's carriers at 300 K", "program": "The DFT code and BoltzTraP2 26.3.1", "known_error": "We have no test on bands as narrow as its holes', whose masses depend strongly on the functional, and whose real carriers often hop as small polarons, while in our tests the electrons' masses of 12 semiconductors were 8% off HSE06's."}, "notes": ["A carrier's mass is the harmonic mean over directions.", "The distance to the next band is the least at one k-point, among the states within 0.1 eV of the edge.", "Spin–orbit coupling on its heavy atoms can change the masses markedly.", "Spin–orbit coupling splits a degenerate valence top, and can make the holes' density-of-states mass lighter.", "The remaining notes are on the crystal's structure and ground state.", "With spin–orbit coupling a gap in r²SCAN is usually too narrow, so it needn't be nearer the real one than the gap without."], "values": {"electron_mass_mₑ": 1.0, "electron_masses_by_direction_mₑ": {"in the ab plane": 1.1, "along c": 0.83}, "electron_density_of_states_mass_mₑ": 2.2, "effective_density_of_conduction_states_at_300_K_per_cm3": 8.1e+19, "conduction_bottom_at": "M", "distance_to_the_next_conduction_band_eV": 0.34, "hole_mass_mₑ": 3.6, "hole_masses_by_direction_mₑ": {"in the ab plane": 3.0, "along c": 6.0}, "hole_density_of_states_mass_mₑ": 6.0, "effective_density_of_valence_states_at_300_K_per_cm3": 3.7e+20, "valence_top_at": "Γ", "distance_to_the_next_valence_band_eV": 0.0}, "structure": {"cell": {"a": 5.494, "c": 12.96}, "sites": [["Sr", "2b", 0, 0, 0.25], ["Sr", "4f", "1/3", "2/3", 0.0624], ["Re", "2a", 0, 0, 0], ["H", "2c", "1/3", "2/3", 0.25], ["H", "12k", 0.1511, 0.3022, 0.5834]], "relaxed_in": "r²SCAN", "starting_structure": "a guess, made by putting other elements into another crystal's structure, and relaxing or resizing it with learned potentials"}, "ground_state": {"method": "r²SCAN", "program": "dft", "energy_above_hull_meV_per_atom": 44, "magnetic_order": "none"}, "notes_on_the_results": {"notes": ["Two bands meet at the valence top, to within 5 meV.", "The remaining notes are on the crystal's structure and ground state.", "At its size, the gap in r²SCAN is typically 20 to 40% too narrow, by our tests, and can be under half the real one."]}, "run_times": {"this_property": ["r²SCAN single point with band energies, 5 runs (22 atoms, 50 k-points): from 5 s (bands at 30 k-points) to 30 s (bands at 320 k-points) on 16 vCPUs (Intel Xeon), summing to 82 s.", "r²SCAN single point with band energies (22 atoms, 50 k-points, bands at 21 k-points): 17 s on 4 vCPUs (Intel Xeon).", "BoltzTraP2, band interpolation and Boltzmann transport (22 atoms, 8 bands, 317 irreducible k-points): 27 s on 4 vCPUs (AMD EPYC).", "Together these used 25 vCPU-minutes."]}}